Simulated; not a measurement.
{"formula": "MnNiP4", "space_group": "P2/m", "property": "Bader charges", "method": {"name": "r²SCAN, with Bader's analysis of the density", "program": "our DFT code", "known_error": "In our tests on over 100 crystals, our DFT code's and VASP's mean charges of an element differed by 0.01 e in the median, and by about 0.3 e at most, in perchlorates, where our DFT code's match a calculation with all the electrons."}, "notes": ["Sites are numbered by element in the order of the structure's list, and are given only where an element's atoms differ by 0.05 e or more.", "A Bader charge is not an oxidation state: in a salt it's usually smaller, and in an alloy it also counts how the atoms share the space.", "Our own script averages the atoms' charges, and gives any maximum of the density on a bond between two like atoms of a non-metal or metalloid to those atoms.", "Electrons between the atoms, as in an electride, count as an atom's unless the density has a maximum there."], "structure": {"cell": {"a": 4.907, "b": 2.84, "c": 5.644, "beta": 89.92}, "sites": [["Mn", "1a", 0, 0, 0], ["Ni", "1h", 0.5, 0.5, 0.5], ["P", "2m", 0.1682, 0, 0.6341], ["P", "2n", 0.3237, 0.5, 0.1235]], "relaxed_in": "r²SCAN", "starting_structure": "a guess, made by putting other elements into another crystal's structure, and relaxing or resizing it with learned potentials"}, "values": {"mean_charges_e": {"Mn": 0.54, "Ni": 0.22, "P": -0.19}, "charges_of_unlike_sites_e": {"P1": -0.15, "P2": -0.22}, "mean_basin_volumes_Å3": {"Mn": 9.3, "Ni": 10.2, "P": 14.8}}, "ground_state": {"method": "r²SCAN", "program": "our DFT code", "energy_above_hull_meV_per_atom": 15, "magnetic_order": "none"}, "run_times": {"this_property": ["Our DFT code, r²SCAN single point with Bader charges (6 atoms, 1,008 k-points): 40 s on 4 vCPUs (AMD EPYC)."]}}